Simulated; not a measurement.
{"formula": "BaY2ZnS5", "space_group": "I4/mcm", "property": "elastic stiffness", "method": {"name": "r²SCAN, from the stresses under strains of about 1% with the atoms relaxed, at 0 K", "program": "dft", "known_error": "In our tests of r²SCAN on semiconductors and insulators without moments, the bulk modulus was typically 6% from the measured one (167 crystals), and the shear modulus 4%, mostly too high (57)."}, "notes": ["The constants are the independent ones, in Voigt's notation, with x along a and y in the plane of a and b.", "The first three moduli are a polycrystal's, as Hill's means of Reuss's and Voigt's bounds, and they give the sound speeds and the Debye temperature. The hydrostatic bulk modulus is a single crystal's, in the limit of zero pressure. The minimum conductivity is Cahill's estimate of what vibrations alone would carry in the same solid fully disordered, at high temperature, and isn't the crystal's.", "An elastically stable crystal can still have unstable vibrations.", "The remaining notes are on the crystal's structure and ground state.", "The gap in r²SCAN is typically 20 to 30% too narrow, by our tests."], "values": {"bulk_modulus_GPa": 71.6, "shear_modulus_GPa": 38.8, "young_modulus_GPa": 98.5, "poisson_ratio": 0.27, "elastically_stable": true, "elastic_constants_GPa": {"C11": 112, "C12": 55.4, "C13": 42.6, "C33": 140, "C44": 39.6, "C66": 43.2}, "density_g_per_cm3": 4.48, "hydrostatic_bulk_modulus_GPa": 71.5, "bulk_modulus_bounds_GPa": [71.5, 71.6], "shear_modulus_bounds_GPa": [38.2, 39.3], "universal_anisotropy_index": 0.16, "bulk_over_shear_modulus": 1.85, "young_moduli_along_x_y_z_GPa": [80.4, 80.4, 119], "linear_compressibilities_along_x_y_z_per_TPa": [4.94, 4.94, 4.13], "longitudinal_sound_speed_km_per_s": 5.24, "transverse_sound_speed_km_per_s": 2.94, "mean_sound_speed_km_per_s": 3.27, "debye_temperature_K": 346, "minimum_lattice_thermal_conductivity_W_per_m_K": 0.78}, "structure": {"cell": {"a": 7.705, "c": 13.502}, "sites": [["Ba", "4a", 0, 0, 0.25], ["Y", "8h", 0.1617, 0.6617, 0], ["Zn", "4b", 0, 0.5, 0.25], ["S", "4c", 0, 0, 0], ["S", "16l", 0.1486, 0.6486, 0.3694]], "relaxed_in": "r²SCAN", "starting_structure": "a guess, made by putting other elements into another crystal's structure, and relaxing or resizing it with learned potentials"}, "ground_state": {"method": "r²SCAN", "program": "dft", "energy_above_hull_meV_per_atom": 83, "magnetic_order": "none"}, "run_times": {"this_property": ["r²SCAN relaxation in a fixed cell for the elastic constants, 5 runs (18 atoms, 75 k-points): from 12 s (3 steps) to 17 s (4 steps) on 16 vCPUs (AMD EPYC), summing to 72 s."]}}